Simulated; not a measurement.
{"formula": "LiOsO2F2", "space_group": "P2_1/c", "property": "orbital make-up of the electronic states", "method": {"name": "r²SCAN, with Löwdin's projections of the states", "program": "our DFT code", "known_error": "In our tests on 61 crystals, our DFT code and VASP agreed within 0.05 eV on a centre and 1 point on a share nine times in ten, but another choice of orbitals often changes a share by 10 to 60% of itself, and typically moves a centre by 0.1 eV, or by 0.3 for an early metal's d and 0.7 for a metal's p."}, "notes": ["Our DFT code projects the states on free atoms' orbitals, made orthogonal by Löwdin's method, and our own script averages over energy, so counts and shares are approximate.", "A shell's centre is the mean energy of the middle 80% of its filled states, over all its element's atoms, and its marks are the means around their 10% and 90% points. Its count includes its share of the bonds, so a formally empty shell has one too.", "What a shell has below the lowest energy that is counted, as in the 2s bands of N, O and F, is left out, so its count can be short.", "Energies are from the valence-band top, and states are counted down to −12 eV. A shell may have gaps between its marks, so its centre is a mean and needn't be a level. Weight in a distant band can pull a mark far out, and the centre too.", "The shares of the highest filled and the lowest empty state are means over any states that are degenerate with them. Those within 0.3 eV can differ, since a flatter band nearby can outweigh that state.", "The rest of the states lies in shells that aren't named, such as most elements' outer s, or in no orbital, as between the atoms. Most metals' empty p shells aren't projected on, so their neighbours' counts and shares take in part of that weight.", "These states are calculated without spin–orbit coupling, which would split Os 5d.", "The remaining notes are on the crystal's structure and ground state.", "With spin–orbit coupling a gap in r²SCAN is usually too narrow, so it needn't be nearer the real one than the gap without.", "The magnetic orders were compared without spin–orbit coupling, which is strong on Os, and can change which is lowest.", "r²SCAN can choose the wrong magnetic order, or give one to a crystal that really has none."], "caution": "The crystal's structure or ground state is in some doubt; see the notes after the results.", "values": {"filled_shells": {"Os 5d": {"electrons_per_atom": 5.3, "centre_eV": -4.56, "lower_mark_eV": -8.2, "upper_mark_eV": -0.4}, "O 2p": {"electrons_per_atom": 4.8, "centre_eV": -4.71, "lower_mark_eV": -8.0, "upper_mark_eV": -1.8}, "F 2p": {"electrons_per_atom": 5.7, "centre_eV": -5.03, "lower_mark_eV": -7.0, "upper_mark_eV": -3.5}}, "shares_within_0.3_eV_of_the_valence_band_top_percent": {"Os 5d": 52, "O 2p": 40, "F 2p": 5, "the rest": 3}, "shares_within_0.3_eV_of_the_conduction_band_bottom_percent": {"Os 5d": 66, "O 2p": 23, "F 2p": 6, "the rest": 4}, "shares_of_the_highest_filled_state_percent": {"Os 5d": 50, "O 2p": 42, "F 2p": 5, "the rest": 2}, "shares_of_the_lowest_empty_state_percent": {"Os 5d": 68, "O 2p": 22, "F 2p": 6, "the rest": 4}}, "structure": {"cell": {"a": 7.455, "b": 4.978, "c": 7.079, "beta": 101.98}, "sites": [["Li", "4e", 0.1448, 0.2321, 0.3478], ["Os", "4e", 0.3346, 0.7401, 0.1975], ["O", "4e", 0.3134, 0.6092, 0.939], ["O", "4e", 0.448, 0.0737, 0.8072], ["F", "4e", 0.0925, 0.5642, 0.1934], ["F", "4e", 0.1931, 0.0646, 0.0905]], "relaxed_in": "r²SCAN", "starting_structure": "a guess, made by putting other elements into another crystal's structure, and relaxing or resizing it with learned potentials"}, "ground_state": {"method": "r²SCAN", "program": "our DFT code", "energy_above_hull_meV_per_atom": 9, "magnetic_order": "antiferromagnetic"}, "notes_on_the_results": {"notes": ["The remaining notes are on the crystal's structure and ground state.", "The crystal lies 9 meV per atom above another structure of this formula, one from our own calculations in space group I4_1md.", "The ground state's band edges weren't searched for again with spin–orbit coupling, so its gap with that may be too wide.", "Without a U, the gap in r²SCAN of a compound with moments on an open d shell can be several times too narrow."]}, "run_times": {"this_property": ["Our DFT code, r²SCAN single point with density of states (48 atoms, 90 k-points, 352-point k-mesh for the density of states, spin-polarised): 9.3 min on 16 vCPUs (Intel Xeon)."]}}